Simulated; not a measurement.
{"series": "Ions by the loss of F from IrFₙ(OH), in the gas", "what_changes": "the number of F ligands, n", "about": "These values are gathered from the members' own records, and the series may have further members that aren't given here. A pair of members is compared in the methods that have both. The methods disagree on it if two put it in opposite orders, each by more than any stated margin, and it's otherwise too close to tell if one is within that margin. Signs are counted likewise. A percentage is null where the mean size is within the margin. Agreement between methods doesn't show that they're right.", "quantities": [{"quantity": "the threshold at 0 K of dissociative attachment, with the electron on what is lost, in eV", "methods_and_checks": ["A threshold is the least energy that an electron has to bring for the parts at rest, with no barrier or resonance calculated, and a negative one means that the step gives out energy. Single points in PySCF, in a triple-zeta basis with diffuse functions (quadruple zeta for CCSD(T)), on ωB97X-D3(BJ) structures, with a shared spin–orbit shift and, unless the value is vertical, zero-point energy. A member may never have been made. Each ion has the lowest form that any start reached. Other isomers weren't searched for, and may lie lower. Thresholds of attachment aren't checked against measurements."], "members": [{"member": "e⁻ + IrF2(OH) → IrF(OH) + F⁻", "ωB97M-V": 0.03, "PBE0-D3(BJ)": 0.22, "r²SCAN-D4": 0.4, "B2GP-PLYP-D3(BJ)": 0.03, "CCSD(T)": 0.04}, {"member": "e⁻ + IrF3(OH) → IrF2(OH) + F⁻", "ωB97M-V": 0.35, "PBE0-D3(BJ)": 0.53, "r²SCAN-D4": 0.85, "B2GP-PLYP-D3(BJ)": 0.34, "CCSD(T)": 0.34}], "agreement": {"margin": 0.05, "all methods": {"on_each_member's_sign": {"agree": 1, "disagree": 0, "too_close_to_tell": 1}, "on_each_pair's_order": {"agree": 1, "disagree": 0}}, "PBE0-D3(BJ) against ωB97M-V": {"on_each_member's_sign": {"agree": 1, "disagree": 0, "too_close_to_tell": 1}, "on_each_pair's_order": {"agree": 1, "disagree": 0}, "mean_difference": 0.185, "mean_absolute_difference_as_percent_of_the_mean_size": 97.4, "mean_absolute_difference_in_changes_between_members_as_percent_of_their_mean_size": 3.1}, "r²SCAN-D4 against ωB97M-V": {"on_each_member's_sign": {"agree": 1, "disagree": 0, "too_close_to_tell": 1}, "on_each_pair's_order": {"agree": 1, "disagree": 0}, "mean_difference": 0.435, "mean_absolute_difference_as_percent_of_the_mean_size": 228.9, "mean_absolute_difference_in_changes_between_members_as_percent_of_their_mean_size": 40.6}, "B2GP-PLYP-D3(BJ) against ωB97M-V": {"on_each_member's_sign": {"agree": 1, "disagree": 0, "too_close_to_tell": 1}, "on_each_pair's_order": {"agree": 1, "disagree": 0}, "mean_difference": -0.005, "mean_absolute_difference_as_percent_of_the_mean_size": 2.6, "mean_absolute_difference_in_changes_between_members_as_percent_of_their_mean_size": 3.1}, "CCSD(T) against ωB97M-V": {"on_each_member's_sign": {"agree": 1, "disagree": 0, "too_close_to_tell": 1}, "on_each_pair's_order": {"agree": 1, "disagree": 0}, "mean_difference": 0.0, "mean_absolute_difference_as_percent_of_the_mean_size": 5.3, "mean_absolute_difference_in_changes_between_members_as_percent_of_their_mean_size": 6.2}}}]}